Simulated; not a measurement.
{"subject": "Diffusion of the Al vacancy along the Σ5 (210)[001] symmetric tilt boundary of Al3Sc (L12)", "series": ["Vacancies, alone or with a guest, diffusing along the Σ5 (210)[001] symmetric tilt boundary of Al3Sc (L12), in which the moving element changes", "Diffusion of the Al vacancy along grain boundaries of Al3Sc (L12), in which the boundary changes"], "method": "Plane-wave PAW r²SCAN, at a cutoff of 330 eV, with no spin–orbit coupling, zero-point energy, tunnelling or entropy. The periodic cell has 168 sites and one defect, 9.1 Å from its images. Its size is fixed, as are the atoms at its second boundary, 13.2 Å away. The perfect crystal's cell has 108 sites, and meshes that are about as dense. A learned potential proposed the defect's forms and the hops between them, some of several atoms at once, within about 4.5 Å of the boundary. An optimiser of ours then relaxed on r²SCAN's forces the forms that might be lowest, and the forms and saddles of the lowest routes, aiming at 0.03 eV/Å, on 3 k-points and with a Gaussian smearing of 0.25 eV. Those runs had no spin. Each relaxed hop was traced from end to end, in steps that move no atom by more than about 1 Å, so a short one may have no points but its ends and its top. No frequencies were calculated. Each energy is a single point on 18 k-points, with a search for lower electronic states, extrapolated from a smearing of 0.15 eV. There the program solves a few k-points and interpolates to the rest, and the search's trials take a coarser mesh. The other methods are such single points on r²SCAN's deciding structures, on 18 k-points, scaled to their own volume of Al3Sc: PBEsol (300 eV, lengths × 0.9961) and RPBE (300 eV, lengths × 1.0128). Lengths, charges and moments are r²SCAN's. A route is a chain of hops that carries the defect on without end, at least partly along the named direction, and its migration barrier is its highest point over that defect's lowest form. Either element could hop into the vacancy, making antisites near it (up to three in the search's starts), so the defect is any such group that lacks one Al atom, and it travels whole. Routes that need a second vacancy are left out. The clean boundary has the crystal's composition, and a strongly bound defect may mean that a real one doesn't. Each migration barrier counts from the lowest state in its own cell, so where the boundary binds the mover it can have a higher one than the crystal and still carry more.", "known_errors": "In random cases without a gap, a second search, twice as hard and on another potential, changed the easiest direction's value by 0.03 eV on average (2% of the mean value), and by over 0.1 eV in 4 of 32, and the other direction's by 0.02 eV on average (1% of the mean value), and by over 0.1 eV in 3 of 32. In tests, mostly of metals' grain boundaries, a new search in a cell of about twice the area changed the easiest direction's value by 0.15 eV on average (8% of the mean value), and by over 0.1 eV in 7 of 12, and the other direction's by 0.13 eV on average (6% of the mean value), and by over 0.1 eV in 3 of 11. One ordered boundary or interface at 0 K isn't a real one, which is more disordered and has many routes. ", "lab_check": "Too few measurements could be compared to pass or fail our migration barriers in conducting compounds. The mean error of r²SCAN was 1.56 eV for 3 loosely measured activation energies of guests in films of TiN (205% of their size, with all of ours too high). Such measurements disagree widely, and a film may have open gaps between its grains.", "clean_boundary": {"method": "r²SCAN", "crystal": "L12", "sigma": 5, "disorientation_deg": 36.87, "energy_J_m2": 0.9, "excess_volume_A": 0.41, "work_of_separation_J_m2": 2.28, "roomiest_hole_radius_A": 2.34, "roomiest_hole_radius_in_the_bulk_A": 2.04, "repeat_in_coincidence_cells": 1, "found_by": "A search of 1,721 trials on interatomic potentials, ranked by the learned PET-MAD, varied the grains' slide, the boundary's number of atoms and its repeat, at the crystal's composition. r²SCAN relaxed the lowest candidates, and this is the lowest of those that ended soundly, or the simplest that ties with it. Another form lies within 3% of its energy."}, "in_the_perfect_crystal": [{"defect": "the Al vacancy", "searched": {"PET-MAD": {"starts": 78, "forms": 46, "paths": 24}, "r²SCAN": {"forms": 7, "paths": 1}}, "forms": [{"form": "A", "emptiest_Al_site_before_it_was_emptied": {"neighbours_A": {"Sc": [2.89, 2.89, 2.89, 2.89], "Al": [2.89, 2.89, 2.89, 2.89, 2.89, 2.89, 2.89, 2.89]}, "next_atom_beyond_those_A": 4.09, "Voronoi_volume_A3": 17.1}, "nearest_atom_to_that_site_now_A": 2.86, "over_the_lowest_form_eV": {"r²SCAN": 0.0}}, {"form": "B", "antisites": ["Sc on Al, 2.9 Å from the empty site"], "element_of_the_empty_site": "Sc", "emptiest_Sc_site_before_it_was_emptied": {"neighbours_A": {"Al": [2.89, 2.89, 2.89, 2.89, 2.89, 2.89, 2.89, 2.89, 2.89, 2.89, 2.89, 2.89]}, "next_atom_beyond_those_A": 4.09, "Voronoi_volume_A3": 17.1}, "nearest_atom_to_that_site_now_A": 2.6, "over_the_lowest_form_eV": {"r²SCAN": 1.49}}, {"form": "C", "antisites": ["Sc on Al, 5.0 Å from the empty site"], "element_of_the_empty_site": "Sc", "emptiest_Sc_site_before_it_was_emptied": {"neighbours_A": {"Al": [2.89, 2.89, 2.89, 2.89, 2.89, 2.89, 2.89, 2.89, 2.89, 2.89, 2.89, 2.89]}, "next_atom_beyond_those_A": 4.09, "Voronoi_volume_A3": 17.1}, "nearest_atom_to_that_site_now_A": 2.81, "over_the_lowest_form_eV": {"r²SCAN": 1.73}}, {"form": "D", "antisites": ["Al on Sc, 2.9 Å from the empty site", "Sc on Al, 5.8 Å from the empty site"], "element_of_the_empty_site": "Al", "emptiest_Al_site_before_it_was_emptied": {"neighbours_A": {"Sc": [2.89, 2.89, 2.89, 2.89], "Al": [2.89, 2.89, 2.89, 2.89, 2.89, 2.89, 2.89, 2.89]}, "next_atom_beyond_those_A": 4.09, "Voronoi_volume_A3": 17.1}, "nearest_atom_to_that_site_now_A": 2.59, "over_the_lowest_form_eV": {"r²SCAN": 2.68}}, {"form": "E", "antisites": ["Al on Sc, 2.9 Å from the empty site", "Sc on Al, 2.9 Å from the empty site"], "element_of_the_empty_site": "Al", "emptiest_Al_site_before_it_was_emptied": {"neighbours_A": {"Sc": [2.89, 2.89, 2.89, 2.89], "Al": [2.89, 2.89, 2.89, 2.89, 2.89, 2.89, 2.89, 2.89]}, "next_atom_beyond_those_A": 4.09, "Voronoi_volume_A3": 17.1}, "nearest_atom_to_that_site_now_A": 2.3, "over_the_lowest_form_eV": {"r²SCAN": 2.73}}, {"form": "F", "antisites": ["Al on Sc, 2.9 Å from the empty site", "Sc on Al, 4.1 Å from the empty site"], "element_of_the_empty_site": "Al", "emptiest_Al_site_before_it_was_emptied": {"neighbours_A": {"Sc": [2.89, 2.89, 2.89, 2.89], "Al": [2.89, 2.89, 2.89, 2.89, 2.89, 2.89, 2.89, 2.89]}, "next_atom_beyond_those_A": 4.09, "Voronoi_volume_A3": 17.1}, "nearest_atom_to_that_site_now_A": 2.45, "over_the_lowest_form_eV": {"r²SCAN": 2.78}}, {"form": "G", "antisites": ["Al on Sc, 2.9 Å from the empty site", "Sc on Al, 5.0 Å from the empty site"], "element_of_the_empty_site": "Al", "emptiest_Al_site_before_it_was_emptied": {"neighbours_A": {"Sc": [2.89, 2.89, 2.89, 2.89], "Al": [2.89, 2.89, 2.89, 2.89, 2.89, 2.89, 2.89, 2.89]}, "next_atom_beyond_those_A": 4.09, "Voronoi_volume_A3": 17.1}, "nearest_atom_to_that_site_now_A": 2.51, "over_the_lowest_form_eV": {"r²SCAN": 2.91}}], "main_hops": [{"hop": 1, "between_forms": ["A", "A"], "atoms_that_move_A": [["Al", 2.83]], "Al_at_the_top": {"neighbours_A": {"Al": [2.54, 2.54, 2.95, 2.95], "Sc": [2.77, 2.77]}, "next_atom_beyond_those_A": 3.44, "Voronoi_volume_A3": 21.6, "Bader_charge_e": -0.72}, "top_over_its_two_ends_eV": {"r²SCAN": [1.05, 1.05]}, "top_over_the_lowest_form_eV": {"r²SCAN": 1.05}}], "lowest_route_in_any_direction": {"hops_in_a_repeat": 2, "repeat_A": 4.09, "highest_hop": 1, "migration_barrier_eV": {"r²SCAN": 1.05, "PBEsol": 0.99, "RPBE": 0.91}}}], "at_the_boundary": [{"defect": "the Al vacancy", "searched": {"PET-MAD": {"starts": 789, "forms": 258, "paths": 83}, "r²SCAN": {"forms": 9, "paths": 6}}, "forms": [{"form": "A", "emptiest_Al_site_before_it_was_emptied": {"height_A": 1.26, "neighbours_A": {"Al": [2.56, 2.69, 2.75, 2.77, 2.77, 3.07], "Sc": [2.85, 2.85, 2.96, 2.96]}, "next_atom_beyond_those_A": 3.89, "Voronoi_volume_A3": 17.1}, "nearest_atom_to_that_site_now_A": 2.32, "over_the_lowest_form_eV": {"r²SCAN": 0.0}}, {"form": "B", "emptiest_Al_site_before_it_was_emptied": {"height_A": 0.22, "neighbours_A": {"Al": [2.56, 2.6, 2.69, 2.76, 2.76, 2.86], "Sc": [3.07, 3.07, 3.31, 3.31]}, "next_atom_beyond_those_A": 3.94, "Voronoi_volume_A3": 18.8}, "nearest_atom_to_that_site_now_A": 2.15, "over_the_lowest_form_eV": {"r²SCAN": 0.04}}, {"form": "C", "emptiest_Al_site_before_it_was_emptied": {"height_A": 2.25, "neighbours_A": {"Al": [2.6, 2.72, 2.72, 2.74, 2.75, 3.07], "Sc": [2.88, 2.88, 2.92, 2.92]}, "next_atom_beyond_those_A": 3.82, "Voronoi_volume_A3": 17.2}, "nearest_atom_to_that_site_now_A": 2.38, "over_the_lowest_form_eV": {"r²SCAN": 0.24}}, {"form": "D", "emptiest_Al_site_before_it_was_emptied": {"height_A": 2.86, "neighbours_A": {"Al": [2.74, 2.86, 2.89, 2.89, 2.89, 2.89, 2.93, 2.93], "Sc": [2.93, 2.93, 3.06, 3.06]}, "next_atom_beyond_those_A": 3.9, "Voronoi_volume_A3": 17.5}, "nearest_atom_to_that_site_now_A": 2.64, "over_the_lowest_form_eV": {"r²SCAN": 0.61}}, {"form": "E", "emptiest_Al_site_before_it_was_emptied": {"height_A": 1.93, "neighbours_A": {"Al": [2.76, 2.76, 2.77, 2.77, 2.89, 2.89, 2.98, 2.98], "Sc": [2.94, 2.95, 3.11, 3.24]}, "next_atom_beyond_those_A": 4.09, "Voronoi_volume_A3": 17.5}, "nearest_atom_to_that_site_now_A": 2.3, "over_the_lowest_form_eV": {"r²SCAN": 0.61}}, {"form": "F", "emptiest_Al_site_before_it_was_emptied": {"height_A": 3.83, "neighbours_A": {"Al": [2.72, 2.72, 2.88, 2.88, 2.89, 2.89, 2.94, 2.94], "Sc": [2.88, 2.9, 2.93, 3.04]}, "next_atom_beyond_those_A": 4.09, "Voronoi_volume_A3": 16.9}, "nearest_atom_to_that_site_now_A": 2.52, "over_the_lowest_form_eV": {"r²SCAN": 0.76}}, {"form": "G", "emptiest_Al_site_before_it_was_emptied": {"height_A": 2.25, "neighbours_A": {"Al": [2.6, 2.72, 2.72, 2.74, 2.75, 3.07], "Sc": [2.88, 2.88, 2.92, 2.92]}, "next_atom_beyond_those_A": 3.82, "Voronoi_volume_A3": 17.2}, "nearest_atom_to_that_site_now_A": 2.31, "host_atoms_well_off_their_sites": 1, "over_the_lowest_form_eV": {"r²SCAN": 0.8}}], "main_hops": [{"hop": 1, "between_forms": ["B", "A"], "atoms_that_move_A": [["Al", 2.12]], "Al_at_the_top": {"height_A": 0.5, "neighbours_A": {"Al": [2.59, 3.18], "Sc": [2.85, 2.86, 3.1, 3.1]}, "next_atom_beyond_those_A": 3.46, "Voronoi_volume_A3": 23.3}, "top_over_its_two_ends_eV": {"r²SCAN": [0.38, 0.43]}, "top_over_the_lowest_form_eV": {"r²SCAN": 0.43}}, {"hop": 2, "between_forms": ["A", "B"], "atoms_that_move_A": [["Al", 2.09]], "Al_at_the_top": {"height_A": 0.58, "neighbours_A": {"Al": [2.57, 2.57, 2.65]}, "next_atom_beyond_those_A": 2.92, "Voronoi_volume_A3": 21.0}, "top_over_its_two_ends_eV": {"r²SCAN": [0.44, 0.4]}, "top_over_the_lowest_form_eV": {"r²SCAN": 0.44}}, {"hop": 3, "between_forms": ["B", "E"], "atoms_that_move_A": [["Al", 2.25]], "Al_at_the_top": {"height_A": 0.73, "neighbours_A": {"Al": [2.58, 2.66, 2.79, 3.09, 3.17, 3.17], "Sc": [2.81, 2.93]}, "next_atom_beyond_those_A": 3.5, "Voronoi_volume_A3": 20.9}, "top_over_its_two_ends_eV": {"r²SCAN": [0.66, 0.1]}, "top_over_the_lowest_form_eV": {"r²SCAN": 0.71}}], "lowest_route_along_[001]": {"hops_in_a_repeat": 2, "repeat_A": {"[001]": 4.09, "[1-20]": 0.0}, "highest_hop": 3, "migration_barrier_eV": {"r²SCAN": 0.71, "PBEsol": 0.52, "RPBE": 0.53}}, "lowest_route_along_[1-20]": {"hops_in_a_repeat": 4, "repeat_A": {"[001]": 0.0, "[1-20]": 9.14}, "highest_hop": 2, "migration_barrier_eV": {"r²SCAN": 0.44, "PBEsol": 0.4, "RPBE": 0.36}}}], "result": {"in the perfect crystal": {"migration_barrier_eV": {"r²SCAN": 1.05, "PBEsol": 0.99, "RPBE": 0.91}}, "along [001]": {"migration_barrier_eV": {"r²SCAN": 0.71, "PBEsol": 0.52, "RPBE": 0.53}}, "along [1-20]": {"migration_barrier_eV": {"r²SCAN": 0.44, "PBEsol": 0.4, "RPBE": 0.36}}, "segregation_energy_eV_negative_if_bound": {"r²SCAN": -0.86, "PBEsol": -0.89, "RPBE": -0.74}, "easiest_top_over_the_lowest_state_in_the_perfect_crystal_eV": {"r²SCAN": -0.41, "PBEsol": -0.5, "RPBE": -0.38}, "easiest_direction_less_the_perfect_crystal_eV": {"r²SCAN": -0.61, "PBEsol": -0.59, "RPBE": -0.54}, "agreement": "The methods agree on the sign. In r²SCAN, PBEsol and RPBE the migration barrier is lower along the boundary. They span 0.07 eV, or 11% of the largest.", "with_the_segregation_energy_counted": {"about": "That difference plus the segregation energy is the change in the activation energy of the flux that this defect carries, while it's dilute and in equilibrium with the perfect crystal. A strongly bound one soon fills its sites, and then gains less. Another defect may carry more.", "easiest_direction_less_the_perfect_crystal_eV": {"r²SCAN": -1.47, "PBEsol": -1.48, "RPBE": -1.29}, "agreement": "The methods agree on the sign. In r²SCAN, PBEsol and RPBE that flux has a lower activation energy along the boundary. They span 0.19 eV, or 13% of the largest."}, "log10_rates": {"about": "The common logarithm of (kT/h) exp(−E/kT), per second, with that migration barrier as E. The prefactor is assumed, and entropies and correlation are left out, so it may be off by a few powers of ten. It's for a defect that is already there.", "at_100_C": {"easiest direction": {"r²SCAN": 6.9, "PBEsol": 7.5, "RPBE": 8.0, "spread": 1.1}, "perfect crystal": {"r²SCAN": -1.3, "PBEsol": -0.5, "RPBE": 0.6, "spread": 1.9}}, "at_400_C": {"easiest direction": {"r²SCAN": 9.9, "PBEsol": 10.2, "RPBE": 10.5, "spread": 0.6}, "perfect crystal": {"r²SCAN": 5.3, "PBEsol": 5.7, "RPBE": 6.3, "spread": 1.0}}}}, "structures": {"of": "the Al vacancy, at the boundary, relaxed in r²SCAN", "cell_A": [[12.2598, 0.0, 0.0], [0.0, 9.1379, 0.0], [0.0, 0.0, 26.415]], "boundary_at_z_A": 13.21, "symbols": "Sc Sc Sc Sc Sc Sc Al Al Al Al Al Al Al Al Al Al Al Al Al Al Al Al Al Al Sc Sc Sc Sc Sc Sc Sc Sc Sc Sc Sc Sc Sc Sc Sc Sc Sc Sc Sc Sc Sc Sc Sc Sc Sc Sc Sc Sc Sc Sc Sc Sc Sc Sc Sc Sc Al Al Al Al Al Al Al Al Al Al Al Al Al Al Al Al Al Al Al Al Al Al Al Al Al Al Al Al Al Al Al Al Al Al Al Al Al Al Al Al Al Al Al Al Al Al Al Al Al Al Al Al Al Al Al Al Al Al Al Al Al Al Al Al Al Al Al Al Al Al Al Al Al Al Al Al Al Al Al Al Al Al Al Al Al Al Al Al Al Al Al Al Al Al Al Al Al Al Al Al Al Al Al Al Al Al Al", "lowest_form_A": [[0.0, 8.48, 0.87], [0.0, 3.91, 25.54], [4.09, 8.48, 0.87], [4.09, 3.91, 25.54], [8.17, 8.48, 0.87], [8.17, 3.91, 25.54], [2.04, 1.54, 0.22], [2.04, 4.02, 1.26], [0.0, 2.27, 1.93], [0.0, 6.84, 24.49], [2.04, 8.59, 25.15], [2.04, 6.11, 26.2], [6.13, 1.54, 0.22], [6.13, 4.02, 1.26], [4.09, 2.27, 1.93], [4.09, 6.84, 24.49], [6.13, 8.59, 25.15], [6.13, 6.11, 26.2], [10.22, 1.54, 0.22], [10.22, 4.02, 1.26], [8.17, 2.27, 1.93], [8.17, 6.84, 24.49], [10.22, 8.59, 25.15], [10.22, 6.11, 26.2], [0.0, 5.02, 2.98], [0.0, 1.38, 4.76], [0.01, 6.85, 6.62], [0.0, 3.17, 8.48], [0.04, 8.66, 10.34], [-0.01, 5.19, 12.32], [-0.01, 0.74, 14.07], [0.01, 4.15, 16.14], [0.01, 7.78, 17.92], [0.0, 2.31, 19.79], [0.0, 5.97, 21.65], [0.0, 0.46, 23.43], [4.09, 5.02, 2.99], [4.08, 1.38, 4.76], [4.08, 6.85, 6.62], [4.08, 3.17, 8.48], [4.05, 8.66, 10.34], [4.1, 5.19, 12.32], [4.1, 0.74, 14.07], [4.08, 4.15, 16.14], [4.08, 7.78, 17.92], [4.08, 2.31, 19.79], [4.08, 5.97, 21.65], [4.08, 0.46, 23.43], [8.17, 5.02, 2.98], [8.17, 1.38, 4.76], [8.17, 6.85, 6.62], [8.17, 3.18, 8.47], [8.17, 8.67, 10.28], [8.17, 5.23, 12.33], [8.17, 0.71, 14.07], [8.17, 4.15, 16.15], [8.17, 7.78, 17.93], [8.17, 2.31, 19.8], [8.17, 5.97, 21.66], [8.17, 0.46, 23.43], [2.04, 6.92, 2.26], [2.04, 0.46, 2.87], [0.0, 7.79, 3.84], [2.04, 3.19, 3.89], [2.04, 5.92, 4.83], [2.04, 8.68, 5.67], [0.0, 4.1, 5.72], [2.04, 2.26, 6.64], [0.01, 0.45, 7.55], [2.04, 5.02, 7.58], [2.04, 7.8, 8.45], [2.04, 1.36, 9.43], [-0.01, 5.91, 9.38], [2.04, 4.09, 10.35], [2.04, 6.7, 10.94], [0.02, 2.29, 11.31], [2.04, 2.96, 12.99], [2.04, 7.78, 13.26], [2.04, 5.21, 14.37], [0.03, 6.92, 15.06], [2.04, 2.24, 15.45], [2.04, 8.72, 16.0], [0.0, 1.38, 17.02], [2.04, 5.98, 17.03], [2.04, 3.25, 17.99], [2.04, 0.48, 18.83], [0.0, 5.06, 18.88], [2.04, 6.88, 19.78], [0.0, 8.7, 20.69], [2.04, 4.14, 20.75], [2.04, 1.37, 21.59], [2.04, 7.78, 22.52], [-0.0, 3.24, 22.58], [2.04, 5.04, 23.54], [2.04, 2.36, 24.16], [6.13, 6.92, 2.26], [6.13, 0.46, 2.87], [4.09, 7.79, 3.84], [6.13, 3.19, 3.89], [6.13, 5.92, 4.82], [6.12, 8.68, 5.67], [4.08, 4.1, 5.72], [6.12, 2.28, 6.62], [4.08, 0.45, 7.55], [6.13, 5.01, 7.57], [6.12, 7.78, 8.42], [6.12, 1.35, 9.34], [4.09, 5.91, 9.38], [6.12, 4.08, 10.36], [6.12, 6.76, 10.94], [4.06, 2.28, 11.31], [6.11, 0.62, 11.95], [6.14, 3.07, 13.0], [6.13, 7.64, 13.38], [6.13, 5.18, 14.45], [4.06, 6.92, 15.06], [6.13, 2.24, 15.46], [6.12, 8.71, 16.04], [4.08, 1.38, 17.02], [6.12, 5.97, 17.06], [6.13, 3.25, 18.0], [6.13, 0.48, 18.84], [4.08, 5.06, 18.88], [6.13, 6.88, 19.79], [4.08, 8.7, 20.69], [6.13, 4.14, 20.75], [6.13, 1.38, 21.59], [6.13, 7.78, 22.52], [4.08, 3.24, 22.58], [6.13, 5.04, 23.54], [6.13, 2.36, 24.16], [10.22, 6.92, 2.26], [10.22, 0.46, 2.87], [8.17, 7.79, 3.84], [10.22, 3.19, 3.89], [10.22, 5.92, 4.82], [10.22, 8.68, 5.67], [8.17, 4.11, 5.72], [10.22, 2.28, 6.62], [8.17, 0.45, 7.53], [10.22, 5.01, 7.57], [10.22, 7.78, 8.42], [10.22, 1.36, 9.34], [8.17, 5.91, 9.38], [10.22, 4.08, 10.36], [10.22, 6.76, 10.95], [8.17, 2.32, 11.28], [10.23, 0.62, 11.95], [10.2, 3.07, 13.0], [10.22, 7.65, 13.39], [10.22, 5.18, 14.44], [8.17, 6.91, 15.1], [10.22, 2.25, 15.46], [10.23, 8.72, 16.04], [8.17, 1.38, 17.03], [10.22, 5.97, 17.07], [10.22, 3.25, 18.0], [10.22, 0.48, 18.84], [8.17, 5.05, 18.89], [10.22, 6.88, 19.79], [8.17, 8.7, 20.69], [10.22, 4.14, 20.75], [10.22, 1.38, 21.59], [10.22, 7.78, 22.52], [8.17, 3.24, 22.58], [10.21, 5.04, 23.54], [10.22, 2.36, 24.16]], "top_of_the_easiest_route_A": [[0.0, 8.48, 0.87], [0.0, 3.91, 25.54], [4.09, 8.48, 0.87], [4.09, 3.91, 25.54], [8.17, 8.48, 0.87], [8.17, 3.91, 25.54], [2.04, 1.54, 0.22], [2.04, 4.02, 1.26], [0.0, 2.27, 1.93], [0.0, 6.84, 24.49], [2.04, 8.59, 25.15], [2.04, 6.11, 26.2], [6.13, 1.54, 0.22], [6.13, 4.02, 1.26], [4.09, 2.27, 1.93], [4.09, 6.84, 24.49], [6.13, 8.59, 25.15], [6.13, 6.11, 26.2], [10.22, 1.54, 0.22], [10.22, 4.02, 1.26], [8.17, 2.27, 1.93], [8.17, 6.84, 24.49], [10.22, 8.59, 25.15], [10.22, 6.11, 26.2], [0.0, 5.02, 2.99], [0.0, 1.38, 4.76], [0.01, 6.85, 6.62], [0.0, 3.18, 8.48], [0.06, 8.66, 10.38], [-0.06, 5.2, 12.33], [-0.08, 0.65, 14.11], [-0.0, 4.15, 16.15], [0.01, 7.78, 17.91], [0.01, 2.31, 19.78], [0.0, 5.97, 21.66], [0.0, 0.46, 23.43], [4.08, 5.02, 2.99], [4.08, 1.38, 4.76], [4.08, 6.85, 6.62], [4.08, 3.18, 8.48], [4.02, 8.66, 10.39], [4.14, 5.2, 12.34], [4.17, 0.65, 14.11], [4.09, 4.15, 16.15], [4.08, 7.78, 17.91], [4.08, 2.31, 19.78], [4.08, 5.97, 21.66], [4.08, 0.46, 23.43], [8.17, 5.02, 2.98], [8.17, 1.38, 4.76], [8.17, 6.85, 6.62], [8.17, 3.18, 8.46], [8.17, 8.67, 10.24], [8.17, 5.24, 12.34], [8.17, 0.68, 14.09], [8.18, 4.13, 16.17], [8.17, 7.77, 17.94], [8.17, 2.31, 19.81], [8.17, 5.97, 21.66], [8.17, 0.46, 23.43], [2.04, 6.92, 2.26], [2.04, 0.46, 2.87], [0.0, 7.79, 3.84], [2.04, 3.19, 3.89], [2.04, 5.92, 4.83], [2.04, 8.68, 5.68], [0.0, 4.1, 5.72], [2.04, 2.27, 6.64], [0.02, 0.45, 7.56], [2.04, 5.02, 7.59], [2.04, 7.79, 8.47], [2.04, 1.38, 9.43], [-0.01, 5.91, 9.4], [2.04, 4.03, 10.44], [2.04, 6.65, 10.96], [-0.12, 2.31, 11.27], [2.04, 2.01, 12.62], [2.04, 7.8, 13.26], [2.04, 5.05, 14.33], [0.06, 6.87, 15.06], [2.04, 2.32, 15.26], [2.04, 8.73, 16.0], [0.04, 1.38, 16.99], [2.04, 5.98, 17.0], [2.04, 3.24, 17.96], [2.04, 0.47, 18.84], [0.01, 5.06, 18.89], [2.04, 6.88, 19.78], [0.0, 8.7, 20.69], [2.04, 4.13, 20.74], [2.04, 1.37, 21.58], [2.04, 7.78, 22.52], [0.0, 3.23, 22.57], [2.04, 5.04, 23.54], [2.04, 2.36, 24.16], [6.13, 6.92, 2.26], [6.13, 0.46, 2.87], [4.08, 7.79, 3.84], [6.13, 3.19, 3.89], [6.13, 5.92, 4.82], [6.12, 8.68, 5.67], [4.08, 4.1, 5.72], [6.12, 2.28, 6.62], [4.07, 0.45, 7.56], [6.13, 5.02, 7.56], [6.11, 7.78, 8.42], [6.12, 1.35, 9.34], [4.09, 5.91, 9.4], [6.14, 4.11, 10.34], [6.13, 6.78, 10.95], [4.2, 2.31, 11.27], [6.16, 0.57, 11.96], [6.17, 3.05, 13.01], [6.13, 7.6, 13.4], [6.14, 5.15, 14.47], [4.03, 6.87, 15.06], [6.14, 2.23, 15.48], [6.13, 8.69, 16.06], [4.05, 1.38, 16.99], [6.13, 5.96, 17.08], [6.13, 3.24, 18.01], [6.12, 0.48, 18.84], [4.08, 5.06, 18.89], [6.12, 6.88, 19.79], [4.08, 8.7, 20.69], [6.12, 4.13, 20.76], [6.12, 1.37, 21.59], [6.13, 7.78, 22.52], [4.08, 3.23, 22.57], [6.12, 5.04, 23.55], [6.13, 2.36, 24.15], [10.22, 6.92, 2.26], [10.22, 0.46, 2.87], [8.17, 7.79, 3.84], [10.22, 3.19, 3.89], [10.22, 5.92, 4.83], [10.22, 8.68, 5.67], [8.17, 4.11, 5.72], [10.22, 2.28, 6.62], [8.17, 0.45, 7.52], [10.22, 5.02, 7.56], [10.24, 7.78, 8.42], [10.23, 1.35, 9.34], [8.17, 5.91, 9.37], [10.2, 4.11, 10.35], [10.21, 6.78, 10.95], [8.17, 2.3, 11.27], [10.18, 0.57, 11.96], [10.16, 3.05, 13.01], [10.22, 7.6, 13.4], [10.21, 5.15, 14.47], [8.17, 6.88, 15.13], [10.21, 2.23, 15.48], [10.22, 8.69, 16.06], [8.17, 1.37, 17.04], [10.22, 5.96, 17.08], [10.22, 3.24, 18.01], [10.22, 0.48, 18.84], [8.17, 5.05, 18.9], [10.22, 6.88, 19.79], [8.17, 8.7, 20.69], [10.22, 4.13, 20.75], [10.22, 1.37, 21.59], [10.22, 7.78, 22.52], [8.17, 3.23, 22.58], [10.22, 5.03, 23.55], [10.22, 2.36, 24.16]]}, "run_times": ["search for forms and paths on the learned potential PET-MAD (167 atoms): 5,658 s on 16 vCPUs (AMD EPYC).", "r²SCAN relaxations of forms, paths and saddles in the DFT code, 18 runs (107 to 167 atoms): 107 to 578 s each on 8 vCPUs (AMD EPYC, Intel Xeon).", "search for forms and paths on the learned potential PET-MAD, 7 runs (107 to 167 atoms): 2 to 563 s each on 8 vCPUs (AMD EPYC, Intel Xeon).", "r²SCAN single point, with a search for lower electronic states, in the DFT code, 10 runs (167 atoms): 21 to 32 s each on one H200.", "PBEsol stresses of the perfect crystal, for its lattice, in the DFT code (4 atoms): 5 s on 16 vCPUs (AMD EPYC).", "PBEsol single point, with a search for lower electronic states, in the DFT code, 6 runs (167 to 168 atoms): 15 to 16 s each on one H200.", "RPBE stresses of the perfect crystal, for its lattice, in the DFT code (4 atoms): 5 s on 16 vCPUs (AMD EPYC).", "RPBE single point, with a search for lower electronic states, in the DFT code, 6 runs (167 to 168 atoms): 15 to 16 s each on one H200.", "r²SCAN single point, with a search for lower electronic states, in the DFT code (168 atoms): 498 s on 16 vCPUs (AMD EPYC).", "r²SCAN single point, with a search for lower electronic states, in the DFT code, 9 runs (107 to 108 atoms): 149 to 561 s each on 8 vCPUs (AMD EPYC).", "PBEsol single point, with a search for lower electronic states, in the DFT code, 3 runs (107 to 108 atoms): 85 to 105 s each on 8 vCPUs (AMD EPYC).", "RPBE single point, with a search for lower electronic states, in the DFT code, 3 runs (107 to 108 atoms): 95 to 111 s each on 8 vCPUs (AMD EPYC)."]}